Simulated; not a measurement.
{"material": "Fm-3m Ba₂MgWO₆(110) on F-43m ZnSe(110)", "family": "junctions of semiconductors and insulators", "design": {"substrate": "ZnSe", "film": "Ba2MgWO6", "fit": 1}, "method": "One abrupt interface between two stoichiometric slabs in vacuum, at 0 K, with the film strained to the substrate. Indices are on the axes of each space group's standard setting. Each crystal was relaxed beforehand in r²SCAN+rVV10 in VASP. The learned potential PET-MAD ranked its faces and endings, and with D3 chose the arrangement, and but for magnetic metals and some other magnets set the film's thinning and inner displacements and each slab's far face, which DFT holds as they are. r²SCAN+rVV10 in our DFT code (PAW, 480 eV, dipole correction) relaxed up to 6 Å on each side of the interface, and the same atoms of each slab alone, for up to three pairs of endings. The values are those of the pair with the highest work of separation less the cost of its two cuts, which is the potential's less what the bare slabs gain in DFT. Band edges are those of the unstrained bulk crystals in HSE06, plus any spin–orbit shift from r²SCAN in VASP, lined up by the atoms' potentials in each slab's middle, and followed to the interface along any field there.", "check_against_measurements": {"summary": "The valence offsets were compared with published measurements on 103 pairs, whatever face was measured, and the conduction offsets on 40, many of them derived from measured gaps. They were 0.91 and 0.93 eV off (root mean square). Half of the valence offsets were within 0.38 eV, but 19 missed by over 1 eV, and the worst by 3.9 eV. Sorted afterwards, those with a face that is said to be made neutral by a partly filled plane, or with a warning of a field, did no better than predicting no change, and those with a gap of over 6 eV were about 1.2 eV off. The work and the dipole are unchecked. About a fifth of the library was added after this comparison: most of its magnets, ordered alloys and semimetals, every crystal of over 24 atoms, and those with Pr, Nd or a noble gas.", "properties": {"valence offset": {"bar": "missed, with a mean error in a change of 0.92 eV, against a bar of 0.35 and 1.76 for predicting no change", "least_change_taken_as_resolved": "0.95 eV"}, "conduction offset": {"bar": "missed, with a mean error in a change of 0.70 eV, against a bar of 0.35 and 1.42 for predicting no change", "least_change_taken_as_resolved": "0.95 eV"}}}, "known_limit": "Our DFT code often warns that a k-mesh, which is shifted off Γ, lacks the crystal's symmetry. For 107 bulk crystals with that warning, the HSE06 gaps were within 0.1 eV of VASP's. Its effect on the slabs is untested.", "warnings": ["Nothing tests how far the two crystals would react in time, or whether this interface could be grown. Other faces, endings or oxygen contents can give very different values."], "caution": "Some of these results are doubtful; see the notes after them.", "substrate": {"formula": "ZnSe", "space_group": "F-43m", "lattice_lengths_A": [5.645, 5.645, 5.645], "face": "(110)", "cells_in_the_ending": 1, "outer_planes_before_relaxing": "ZnSe, ZnSe at 2.0 Å", "on_the_relaxed_bare_face": "each element's outermost atom lies at a depth of 0.0 Å for Se and 0.6 Å for Zn", "hse06_gap_eV": 2.34, "r2scan_rvv10_gap_without_spin_orbit_coupling_eV": 1.87, "spin_orbit_coupling_included": true, "bare_ionisation_energy_eV": 6.18, "bare_electron_affinity_eV": 3.84}, "film": {"formula": "Ba2MgWO6", "space_group": "Fm-3m", "lattice_lengths_A": [8.076, 8.076, 8.076], "face": "(110)", "cells_in_the_ending": 1, "outer_planes_before_relaxing": "O₂, Ba₂MgWO₂ at 1.4 Å, O₄ at 2.8 Å (the cut goes through a plane of O₄, and leaves it partly filled, with O₂)", "on_the_relaxed_bare_face": "each element's outermost atom lies at a depth of 0.0 Å for O, 1.1 Å for W, 1.3 Å for Ba and 1.6 Å for Mg", "note": "The lattice lengths are the unstrained crystal's, and the bare levels the strained film's.", "hse06_gap_eV": 4.29, "r2scan_rvv10_gap_without_spin_orbit_coupling_eV": 3.31, "spin_orbit_coupling_included": true, "bare_ionisation_energy_eV": 7.06, "bare_electron_affinity_eV": 2.77}, "fit": "1 cell of Ba₂MgWO₆(110) on 2 of ZnSe(110), with [1-10] along [001], in 45.1 Å² and 110 atoms; the film is strained by −1.1% and −1.1% in the plane and +0.8% along its normal", "values": {"valence_offset_eV": -2.04, "conduction_offset_eV": -0.09, "work_of_separation_J_per_m2": 0.65, "shortest_distance_across_A": 1.96, "interface_dipole_eV": -1.15, "alignment": "between types I and II, as the two conduction edges are nearly level"}, "standard_errors": {}, "definitions": {"valence_offset_eV": "The film's valence edge less the substrate's.", "conduction_offset_eV": "The film's conduction edge less the substrate's.", "work_of_separation_J_per_m2": "The energy to part the interface into two relaxed slabs, with the film still strained.", "shortest_distance_across_A": "The shortest distance between an atom of the substrate and one of the film.", "interface_dipole_eV": "How far joining raises the film's levels against the substrate's, from where a common vacuum level puts them."}, "search": ["the learned potential PET-MAD, with D3's dispersion, relaxed 32 placings, and has a work of separation of 0.70 J/m² for this one", "ZnSe ends, before relaxing and in one cell of its face, in ZnSe, ZnSe at 2.0 Å", "Ba₂MgWO₆ ends, before relaxing and in one cell of its face, in O₂, Ba₂MgWO₂ at 1.4 Å, O₄ at 2.8 Å (the cut goes through a plane of O₄, and leaves it partly filled, with O₂)"], "other_endings": [], "bonding": "shortest distance across 1.96 Å (O–Zn, the film's atom first); contacts within 1.17 times their covalent radii and 0.7 Å of both atoms' shortest: O–Zn 2.2 per nm² at 1.96 Å, Ba–Se 4.4 per nm² at 3.32 Å", "structure": {"cell_A": [[0.0, 5.645, 0.0], [-7.983, 0.0, 0.0], [0.0, 0.0, 53.76]], "symbols": "Zn Se Zn Se Zn Se Zn Se Zn Se Zn Se Zn Se Zn Se Zn Se Zn Se Zn Se Zn Se Zn Se Zn Se Zn Se Zn Se Zn Se Zn Se Zn Se Zn Se O O Ba Ba Mg W O O O O O O Ba Ba Mg W O O O O O O Ba Ba Mg W O O O O O O Ba Ba Mg W O O O O O O Ba Ba Mg W O O O O O O Ba Ba Mg W O O O O O O Ba Ba Mg W O O O O", "substrate_atoms": 40, "positions_from_the_learned_potential_A": [[-2.0, 3.24, 7.51], [-0.0, 4.36, 6.88], [-3.99, 5.63, 8.95], [-2.0, 1.41, 9.05], [-1.99, 2.83, 11.05], [-3.99, 4.25, 11.01], [-3.99, 0.0, 13.02], [-2.0, 1.41, 13.02], [-2.0, 2.82, 15.02], [-3.99, 4.23, 15.02], [-3.99, 0.0, 17.01], [-2.0, 1.41, 17.01], [-2.0, 2.82, 19.01], [-3.99, 4.23, 19.01], [-3.99, 5.62, 21.04], [-2.02, 1.42, 21.0], [-2.06, 2.83, 23.02], [-3.99, 4.3, 23.11], [-3.98, 0.23, 25.06], [-1.9, 1.51, 25.03], [-5.99, 3.24, 7.51], [-3.99, 4.36, 6.88], [-7.98, 5.63, 8.95], [-5.99, 1.41, 9.05], [-5.99, 2.83, 11.05], [-7.98, 4.25, 11.01], [0.0, 0.0, 13.02], [-5.99, 1.41, 13.02], [-5.99, 2.82, 15.02], [0.0, 4.23, 15.02], [0.0, 0.0, 17.01], [-5.99, 1.41, 17.01], [-5.99, 2.82, 19.01], [0.0, 4.23, 19.01], [-7.98, 0.04, 20.95], [-5.96, 1.42, 21.0], [-5.92, 2.83, 23.02], [-7.98, 4.16, 22.86], [-7.97, 0.33, 24.33], [-6.07, 1.51, 25.03], [-3.97, 2.59, 46.87], [-3.97, 5.4, 46.88], [-5.81, 1.18, 45.59], [-2.13, 1.17, 45.59], [-7.96, 4.0, 45.29], [-3.97, 4.0, 45.77], [-1.97, 4.0, 45.63], [-5.97, 4.0, 45.64], [-3.97, 5.35, 44.22], [-3.97, 2.64, 44.21], [-7.97, 5.51, 44.11], [-7.96, 2.48, 44.11], [-2.05, 4.0, 42.74], [-5.89, 4.0, 42.74], [-3.97, 1.18, 42.74], [-7.96, 1.18, 42.68], [-6.05, 1.17, 42.71], [-1.89, 1.18, 42.7], [-7.96, 2.53, 41.34], [-7.97, 5.47, 41.34], [-3.98, 2.65, 41.21], [-3.96, 5.35, 41.21], [-5.97, 1.18, 39.84], [-1.97, 1.18, 39.84], [-7.96, 4.0, 39.84], [-3.97, 4.0, 39.84], [-2.05, 4.01, 39.83], [-5.89, 3.99, 39.84], [-3.97, 5.35, 38.46], [-3.98, 2.65, 38.46], [-7.97, 5.47, 38.33], [-7.95, 2.53, 38.33], [-1.98, 4.0, 36.96], [-5.96, 4.0, 36.96], [-3.97, 1.18, 36.96], [-7.96, 1.18, 36.96], [-6.05, 1.19, 36.96], [-1.9, 1.17, 36.96], [-7.96, 2.53, 35.59], [-7.97, 5.47, 35.58], [-3.98, 2.65, 35.45], [-3.96, 5.35, 35.45], [-5.97, 1.18, 34.08], [-1.97, 1.18, 34.08], [-7.96, 4.0, 34.08], [-3.97, 4.0, 34.08], [-2.05, 4.01, 34.08], [-5.89, 3.99, 34.08], [-3.97, 5.35, 32.71], [-3.98, 2.65, 32.71], [-7.96, 5.46, 32.55], [-7.96, 2.54, 32.54], [-2.04, 4.0, 31.17], [-5.9, 4.0, 31.17], [-3.97, 1.18, 31.18], [-7.96, 1.17, 31.22], [-6.05, 1.17, 31.2], [-1.89, 1.18, 31.21], [-7.96, 2.47, 29.78], [-7.97, 5.49, 29.8], [-3.97, 2.68, 29.73], [-3.97, 5.39, 29.66], [-5.86, 1.16, 28.32], [-2.08, 1.16, 28.31], [-7.96, 3.98, 28.59], [-3.97, 3.96, 28.2], [-1.99, 4.0, 28.3], [-5.95, 4.01, 28.31], [-3.97, 5.32, 26.93], [-3.97, 2.55, 27.11]], "relaxed_positions_A": [[-2.0, 3.24, 7.51], [-0.0, 4.36, 6.88], [-3.99, 5.63, 8.95], [-2.0, 1.41, 9.05], [-1.99, 2.83, 11.05], [-3.99, 4.25, 11.01], [-3.99, 0.0, 13.02], [-2.0, 1.41, 13.02], [-2.0, 2.82, 15.02], [-3.99, 4.23, 15.02], [-3.99, 0.0, 17.01], [-2.0, 1.41, 17.01], [-2.0, 2.82, 19.01], [-3.99, 4.23, 19.01], [-3.99, 5.61, 21.04], [-2.02, 1.42, 21.0], [-2.05, 2.83, 23.02], [-3.99, 4.3, 23.11], [-3.98, 0.23, 25.05], [-1.9, 1.51, 25.04], [-5.99, 3.24, 7.51], [-3.99, 4.36, 6.88], [-7.98, 5.63, 8.95], [-5.99, 1.41, 9.05], [-5.99, 2.83, 11.05], [-7.98, 4.25, 11.01], [0.0, 0.0, 13.02], [-5.99, 1.41, 13.02], [-5.99, 2.82, 15.02], [0.0, 4.23, 15.02], [0.0, 0.0, 17.01], [-5.99, 1.41, 17.01], [-5.99, 2.82, 19.01], [0.0, 4.23, 19.01], [-7.98, 0.04, 20.95], [-5.96, 1.42, 21.0], [-5.92, 2.83, 23.02], [-7.98, 4.15, 22.86], [-7.97, 0.33, 24.32], [-6.07, 1.5, 25.04], [-3.97, 2.59, 46.89], [-3.97, 5.4, 46.89], [-5.81, 1.18, 45.6], [-2.13, 1.17, 45.6], [-7.96, 4.0, 45.31], [-3.97, 4.0, 45.79], [-1.97, 4.0, 45.65], [-5.97, 4.0, 45.65], [-3.97, 5.35, 44.23], [-3.97, 2.64, 44.23], [-7.97, 5.51, 44.13], [-7.96, 2.48, 44.13], [-2.05, 4.0, 42.76], [-5.89, 4.0, 42.76], [-3.97, 1.18, 42.75], [-7.96, 1.18, 42.7], [-6.05, 1.17, 42.72], [-1.89, 1.18, 42.72], [-7.96, 2.53, 41.36], [-7.97, 5.47, 41.36], [-3.98, 2.65, 41.22], [-3.96, 5.35, 41.22], [-5.97, 1.18, 39.85], [-1.97, 1.18, 39.85], [-7.96, 4.0, 39.85], [-3.97, 4.0, 39.85], [-2.06, 4.01, 39.85], [-5.89, 3.99, 39.85], [-3.97, 5.35, 38.48], [-3.98, 2.65, 38.48], [-7.97, 5.47, 38.34], [-7.95, 2.53, 38.35], [-1.98, 4.0, 36.97], [-5.96, 4.0, 36.97], [-3.97, 1.18, 36.97], [-7.96, 1.18, 36.97], [-6.05, 1.19, 36.97], [-1.9, 1.17, 36.97], [-7.96, 2.53, 35.6], [-7.97, 5.47, 35.6], [-3.98, 2.65, 35.47], [-3.96, 5.35, 35.47], [-5.97, 1.18, 34.09], [-1.97, 1.18, 34.09], [-7.96, 4.0, 34.09], [-3.97, 4.0, 34.09], [-2.06, 4.01, 34.09], [-5.89, 3.99, 34.09], [-3.97, 5.35, 32.72], [-3.98, 2.65, 32.72], [-7.96, 5.46, 32.57], [-7.96, 2.54, 32.56], [-2.05, 4.0, 31.18], [-5.89, 4.0, 31.18], [-3.97, 1.18, 31.18], [-7.96, 1.17, 31.24], [-6.05, 1.18, 31.22], [-1.89, 1.18, 31.22], [-7.96, 2.48, 29.79], [-7.97, 5.49, 29.81], [-3.97, 2.68, 29.74], [-3.97, 5.39, 29.67], [-5.87, 1.16, 28.33], [-2.07, 1.16, 28.33], [-7.96, 3.98, 28.6], [-3.97, 3.96, 28.2], [-1.99, 4.01, 28.32], [-5.96, 4.01, 28.32], [-3.97, 5.31, 26.94], [-3.97, 2.54, 27.13]], "largest_force_eV_per_A": 0.035}, "notes_on_the_results": {"warnings": ["Ba₂MgWO₆'s bare levels, and so the dipole, are those of its partly filled plane, and may be far from a real surface's. So may the line-up, where the crystals hardly bond."]}, "run_times": ["structure search with the learned potential PET-MAD and D3 (110 atoms): 245 s on 16 vCPUs (Intel Xeon).", "r²SCAN+rVV10 potentials and edges of a bulk crystal in our DFT code, 2 runs (2 to 10 atoms): 5 to 14 s each on 16 vCPUs (AMD EPYC, Intel Xeon).", "HSE06 band edges of a bulk crystal in our DFT code, 2 runs (2 to 10 atoms): 6 to 14 s each on 16 vCPUs (AMD EPYC).", "r²SCAN+rVV10 relaxation of a slab in our DFT code, 3 runs (40 to 110 atoms): 29 to 397 s each on 16 vCPUs (AMD EPYC).", "r²SCAN+rVV10 single point of a slab in our DFT code, 3 runs (40 to 110 atoms): 30 to 290 s each on 16 vCPUs (AMD EPYC)."]}